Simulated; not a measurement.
{"material": "R-3m Ti₅Al₂C₃(0001) on P31c Ge₃N₄(10-10)", "family": "metals on semiconductors and insulators", "design": {"substrate": "Ge3N4", "film": "Ti5Al2C3", "fit": 1}, "method": "One abrupt interface between two stoichiometric slabs in vacuum, at 0 K, with the film strained to the substrate. Indices are on the axes of each space group's standard setting. Each crystal was relaxed beforehand in r²SCAN+rVV10 in VASP. The learned potential PET-MAD ranked its faces and endings, and with D3 chose the arrangement, and but for magnetic metals and some other magnets set the film's thinning and inner displacements and each slab's far face, which DFT holds as they are. r²SCAN+rVV10 in our DFT code (PAW, 480 eV, dipole correction) relaxed up to 6 Å on each side of the interface, and the same atoms of each slab alone, for up to three pairs of endings. The values are those of the pair with the highest work of separation less the cost of its two cuts, which is the potential's less what the bare slabs gain in DFT. Band edges are those of the unstrained bulk crystals in HSE06, plus any spin–orbit shift from r²SCAN in VASP, lined up by the atoms' potentials in each slab's middle, and followed to the interface along any field there.", "check_against_measurements": {"summary": "The barriers were compared with published measurements on 249 pairs, whatever face was measured and with a pair's two barriers related by its measured gap, and were 0.45 eV off for electrons and 0.53 for holes (root mean square), with the largest misses on wide gaps. Their differences between two substrates under one metal beat predicting none, though for electrons only narrowly without the gaps of over 5 eV, but those between two metals on one substrate didn't: they were 0.44 eV off against 0.38, though 70% of those measured at 0.2 eV or more had the right sign. The works were compared with those of 62 pairs, mostly from liquid drops on ceramics or glass and then raised by 28% (the median by which the solid metals' calculated surface energies exceed their liquids' measured surface tensions), and were 0.76 J/m² too high on average, most of all on nitrides, SiC and diamond, and their differences were worse than predicting none (1.04 against 0.54 J/m²). The dipole is unchecked. Where two metals' barriers were calculated to differ by 0.65 eV or more, the measured difference was typically a third of that, so a ranking of metals is the calculation's, and may not hold in real contacts. The 25 electron barriers that were calculated at 0.6 eV or less, with 1.5 eV or more for holes, were 0.5 eV too low on average. About a fifth of the library was added after this comparison: most of its magnets, ordered alloys and semimetals, every crystal of over 24 atoms, and those with Pr, Nd or a noble gas. Eleven electron barriers with those metals, seven of them Cr's, were then 0.77 eV off, or 0.43 without Cr on BN, which was 2.2 eV too low. Three more were stopped unfinished.", "properties": {"electron barrier": {"bar": "missed, with an error in a change of substrate of 0.63 eV, against a bar of 0.40 and 1.31 for predicting no change", "least_change_taken_as_resolved": "0.65 eV"}, "hole barrier": {"bar": "missed, with an error in a change of substrate of 0.80 eV, against a bar of 0.40 and 1.71 for predicting no change", "least_change_taken_as_resolved": "0.8 eV"}}, "failed": {"a barrier's change between two metals on one substrate": "an error of 0.44 eV, against a bar of 0.40 and 0.38 for predicting no change", "work of separation": "an error in a change of 1.04 J/m², against a bar of 0.45 and 0.54 for predicting no change"}}, "known_limit": "Against measurements of liquid metals on crystals with a gap, this method's works of separation did worse than predicting no change. They are those of ideal, clean faces, and can be many times the measured ones, above all on diamond, SiC and nitrides.", "warnings": ["Only those faces of Ge₃N₄ that have small cells were tried, so it may have one of lower energy.", "Nothing tests how far the two crystals would react in time, or whether this interface could be grown. Other faces, endings or oxygen contents can give very different values."], "caution": "Some of these results are doubtful; see the notes after them.", "substrate": {"formula": "Ge3N4", "space_group": "P31c", "lattice_lengths_A": [8.207, 8.207, 5.936], "face": "(10-10)", "cells_in_the_ending": 1, "outer_planes_before_relaxing": "Ge, GeN at 0.7 Å, N₄ at 1.3 Å, Ge at 1.8 Å (the cut goes through a plane of Ge₂, and leaves it partly filled, with Ge)", "on_the_relaxed_bare_face": "each element's outermost atom lies at a depth of 0.0 Å for Ge and 0.1 Å for N", "hse06_gap_eV": 3.82, "r2scan_rvv10_gap_without_spin_orbit_coupling_eV": 2.77, "spin_orbit_coupling_included": true, "bare_ionisation_energy_eV": 6.61, "bare_electron_affinity_eV": 2.79}, "film": {"formula": "Ti5Al2C3", "space_group": "R-3m", "lattice_lengths_A": [3.061, 3.061, 48.44], "face": "(0001)", "cells_in_the_ending": 1, "outer_planes_before_relaxing": "Ti, C at 1.1 Å, Ti at 2.4 Å", "on_the_relaxed_bare_face": "each element's outermost atom lies at a depth of 0.0 Å for Ti, 1.0 Å for C and 7.0 Å for Al", "note": "The lattice lengths are the unstrained crystal's, and the bare levels the strained film's.", "bare_work_function_eV": 4.82}, "fit": "12 cells of Ti₅Al₂C₃(0001) on 2 of Ge₃N₄(10-10), with [1-210] along [0001], in 97.4 Å² and 288 atoms; the film is strained by +3.2% and −3.0% in the plane and +0.1% along its normal", "values": {"electron_barrier_eV": 0.8, "hole_barrier_eV": 3.03, "work_of_separation_J_per_m2": 3.98, "shortest_distance_across_A": 2.02, "interface_dipole_eV": 1.24}, "standard_errors": {"electron_barrier_eV": 0.1, "hole_barrier_eV": 0.1, "interface_dipole_eV": 0.1}, "definitions": {"electron_barrier_eV": "The substrate's conduction edge less the Fermi level.", "hole_barrier_eV": "The Fermi level less the substrate's valence edge.", "work_of_separation_J_per_m2": "The energy to part the interface into two relaxed slabs, with the film still strained.", "shortest_distance_across_A": "The shortest distance between an atom of the substrate and one of the film.", "interface_dipole_eV": "How far joining raises the film's levels against the substrate's, from where a common vacuum level puts them.", "standard_errors": "Rough allowances for tied endings, a field in a slab, charge in r²SCAN's bands or a semimetal's gap on the k-mesh. They aren't statistical, and leave out the method's own error."}, "search": ["the learned potential PET-MAD, with D3's dispersion, relaxed 48 placings of 3 pairs of endings, and has a work of separation of 4.45 J/m² for this one", "Ge₃N₄ ends, before relaxing and in one cell of its face, in Ge, GeN at 0.7 Å, N₄ at 1.3 Å, Ge at 1.8 Å (the cut goes through a plane of Ge₂, and leaves it partly filled, with Ge)", "Ti₅Al₂C₃ ends, before relaxing and in one cell of its face, in Ti, C at 1.1 Å, Ti at 2.4 Å"], "other_endings": [], "bonding": "shortest distance across 2.02 Å (Ti–N, the film's atom first); contacts within 1.17 times their covalent radii and 0.7 Å of both atoms' shortest: Ti–N 13.3 per nm² at 2.02–2.56 Å, Ti–Ge 11.3 per nm² at 2.33–2.82 Å", "structure": {"cell_A": [[5.936, 0.0, 0.0], [0.0, 16.415, 0.0], [0.0, 0.0, 50.4]], "symbols": "Ge Ge N N N N N Ge Ge Ge Ge N N N N N N Ge Ge Ge Ge N N N N N Ge Ge Ge Ge N N N N N Ge Ge Ge Ge N N N N N N Ge Ge Ge Ge N N N N N Ge Ge Ge Ge N N N N N Ge Ge Ge Ge N N N N N N Ge Ge Ge Ge N N N N N Ge Ge Ge Ge N N N N N Ge Ge Ge Ge N N N N N N Ge Ge Ge Ge N N N N N Ge Ge Ge Ge N N N N N Ge Ge Ge Ge N N N N N N Ge Ge Ge Ge N N N N N Ge Ge Ge Ge N N N N N Ge Ge Ge Ge N N N N N N Ge Ge Ge Ge N N N N N Ge Ge Al Ti C Ti Al Ti C Ti C Ti Al Ti C Ti Al Ti C Ti C Ti Al Ti C Ti Al Ti C Ti C Ti Al Ti C Ti Al Ti C Ti C Ti Al Ti C Ti Al Ti C Ti C Ti Al Ti C Ti Al Ti C Ti C Ti Al Ti C Ti Al Ti C Ti C Ti Al Ti C Ti Al Ti C Ti C Ti Al Ti C Ti Al Ti C Ti C Ti Al Ti C Ti Al Ti C Ti C Ti Al Ti C Ti Al Ti C Ti C Ti Al Ti C Ti Al Ti C Ti C Ti", "substrate_atoms": 168, "positions_from_the_learned_potential_A": [[5.86, 0.8, 7.48], [2.75, 2.47, 8.18], [1.71, 1.06, 7.63], [4.51, 1.73, 8.12], [2.25, 4.08, 7.84], [0.11, 7.28, 8.07], [3.15, 6.63, 8.46], [1.81, 7.74, 8.73], [4.75, 6.83, 9.29], [4.68, 1.7, 10.03], [2.81, 4.95, 9.3], [4.6, 5.16, 10.01], [3.07, 2.53, 10.13], [1.7, 8.21, 10.5], [4.73, 8.18, 10.54], [0.21, 2.6, 10.54], [1.56, 5.28, 10.68], [5.91, 4.37, 11.02], [1.73, 1.73, 11.08], [1.75, 6.82, 11.66], [4.73, 7.85, 12.31], [0.26, 6.89, 12.73], [3.23, 6.92, 12.74], [5.56, 4.1, 12.84], [1.62, 1.78, 12.91], [4.58, 1.23, 13.23], [5.93, 2.44, 13.52], [5.93, 5.53, 13.94], [2.97, 1.42, 14.1], [2.97, 6.54, 14.53], [1.62, 5.33, 14.82], [4.58, 5.88, 15.14], [2.6, 8.21, 15.21], [0.26, 2.81, 15.31], [3.23, 2.78, 15.32], [1.76, 3.77, 15.78], [4.73, 2.71, 16.39], [4.73, 5.83, 16.97], [2.97, 0.25, 16.99], [4.58, 1.1, 17.26], [3.23, 6.72, 17.56], [1.77, 4.1, 17.58], [4.73, 4.1, 17.58], [0.26, 6.72, 17.59], [1.62, 1.1, 17.9], [5.93, 0.25, 18.16], [1.76, 5.83, 18.19], [1.76, 2.71, 18.77], [4.73, 3.77, 19.38], [0.26, 2.78, 19.83], [3.23, 2.81, 19.85], [5.56, 0.0, 19.95], [1.62, 5.88, 20.02], [4.58, 5.33, 20.34], [5.93, 6.54, 20.63], [5.93, 1.42, 21.05], [2.97, 5.53, 21.21], [2.97, 2.44, 21.64], [1.62, 1.23, 21.93], [4.58, 1.78, 22.24], [2.6, 4.1, 22.32], [0.26, 6.92, 22.41], [3.23, 6.89, 22.43], [1.76, 7.86, 22.89], [4.74, 6.86, 23.5], [4.8, 1.79, 24.05], [3.0, 4.46, 24.09], [4.63, 5.29, 24.47], [3.3, 2.7, 24.69], [1.79, 16.38, 24.61], [4.76, 0.06, 24.64], [0.32, 2.73, 24.63], [1.71, 5.34, 25.1], [0.11, 4.46, 25.34], [1.79, 1.7, 25.03], [1.84, 6.94, 26.08], [4.78, 8.05, 26.53], [0.38, 7.25, 27.3], [3.29, 7.15, 27.27], [0.03, 4.19, 27.17], [1.95, 1.6, 26.87], [4.79, 1.4, 27.1], [0.38, 2.38, 27.4], [3.43, 2.73, 27.14], [5.86, 9.01, 7.48], [2.75, 10.67, 8.18], [1.71, 9.27, 7.63], [4.51, 9.94, 8.12], [2.25, 12.29, 7.84], [0.11, 15.49, 8.07], [3.15, 14.84, 8.46], [1.81, 15.95, 8.73], [4.75, 15.03, 9.29], [4.68, 9.91, 10.03], [2.81, 13.16, 9.3], [4.6, 13.37, 10.01], [3.07, 10.74, 10.13], [1.7, 0.0, 10.5], [4.73, 16.39, 10.54], [0.21, 10.81, 10.54], [1.56, 13.49, 10.68], [5.91, 12.58, 11.02], [1.73, 9.93, 11.08], [1.75, 15.02, 11.66], [4.73, 16.06, 12.31], [0.26, 15.09, 12.73], [3.23, 15.12, 12.74], [5.56, 12.31, 12.84], [1.62, 9.98, 12.91], [4.58, 9.43, 13.23], [5.93, 10.64, 13.52], [5.93, 13.73, 13.94], [2.97, 9.63, 14.1], [2.97, 14.75, 14.53], [1.62, 13.54, 14.82], [4.58, 14.09, 15.14], [2.6, 16.41, 15.21], [0.26, 11.02, 15.31], [3.23, 10.99, 15.32], [1.76, 11.97, 15.78], [4.73, 10.92, 16.39], [4.73, 14.04, 16.97], [2.97, 8.45, 16.99], [4.58, 9.31, 17.26], [3.23, 14.92, 17.56], [1.77, 12.31, 17.58], [4.73, 12.31, 17.58], [0.26, 14.92, 17.59], [1.62, 9.31, 17.9], [5.93, 8.45, 18.16], [1.76, 14.04, 18.19], [1.76, 10.92, 18.77], [4.73, 11.97, 19.38], [0.26, 10.99, 19.83], [3.23, 11.02, 19.85], [5.56, 8.21, 19.95], [1.62, 14.09, 20.02], [4.58, 13.54, 20.34], [5.93, 14.75, 20.63], [5.93, 9.63, 21.05], [2.97, 13.73, 21.21], [2.97, 10.64, 21.64], [1.62, 9.43, 21.93], [4.58, 9.98, 22.24], [2.6, 12.31, 22.32], [0.26, 15.12, 22.41], [3.23, 15.09, 22.43], [1.76, 16.05, 22.83], [4.72, 15.13, 23.44], [4.79, 9.98, 24.04], [2.95, 12.67, 24.06], [4.56, 13.5, 24.26], [3.31, 10.94, 24.91], [1.81, 8.21, 24.71], [4.78, 8.27, 24.71], [0.35, 10.93, 24.47], [1.64, 13.54, 25.02], [0.01, 12.68, 25.04], [1.69, 9.92, 25.27], [1.84, 15.15, 26.0], [4.79, 16.07, 26.43], [0.38, 15.3, 27.08], [3.31, 15.21, 27.08], [5.36, 12.39, 26.78], [1.61, 9.98, 27.08], [4.71, 9.68, 27.37], [1.12, 11.81, 27.31], [3.84, 11.3, 26.91], [5.02, 14.13, 42.92], [0.57, 13.18, 40.68], [0.57, 15.0, 39.52], [5.02, 14.09, 38.38], [0.57, 13.16, 36.13], [5.02, 14.08, 33.84], [0.56, 15.0, 32.77], [0.58, 13.19, 31.49], [5.04, 14.1, 30.09], [0.57, 15.05, 29.06], [0.57, 0.45, 42.92], [2.05, 15.92, 40.68], [2.05, 1.32, 39.52], [0.57, 0.41, 38.38], [2.05, 15.89, 36.13], [0.57, 0.4, 33.84], [2.04, 1.33, 32.78], [2.04, 15.92, 31.48], [0.54, 0.41, 30.18], [1.99, 1.41, 29.14], [2.06, 14.13, 42.92], [3.54, 13.18, 40.68], [3.54, 15.0, 39.52], [2.05, 14.09, 38.38], [3.53, 13.16, 36.13], [2.05, 14.08, 33.84], [3.53, 15.0, 32.76], [3.58, 13.19, 31.5], [2.07, 14.14, 30.17], [3.52, 15.04, 29.08], [3.54, 0.45, 42.92], [5.02, 15.92, 40.68], [5.02, 1.32, 39.52], [3.54, 0.41, 38.38], [5.02, 15.89, 36.13], [3.53, 0.4, 33.84], [5.01, 1.32, 32.78], [5.01, 15.91, 31.48], [3.48, 0.4, 30.18], [4.95, 1.39, 29.24], [5.02, 3.18, 42.92], [0.57, 2.24, 40.68], [0.57, 4.06, 39.52], [5.02, 3.14, 38.38], [0.57, 2.22, 36.13], [5.02, 3.14, 33.84], [0.56, 4.08, 32.78], [0.55, 2.25, 31.53], [4.99, 3.19, 30.26], [0.52, 4.11, 29.16], [0.57, 5.92, 42.92], [2.05, 4.98, 40.68], [2.05, 6.8, 39.52], [0.57, 5.88, 38.38], [2.05, 4.95, 36.13], [0.57, 5.88, 33.84], [2.05, 6.81, 32.75], [2.03, 5.01, 31.48], [0.55, 5.93, 30.14], [2.04, 6.87, 28.99], [2.06, 3.18, 42.92], [3.54, 2.24, 40.68], [3.54, 4.06, 39.52], [2.05, 3.14, 38.38], [3.53, 2.22, 36.13], [2.05, 3.14, 33.84], [3.53, 4.08, 32.78], [3.5, 2.25, 31.52], [2.02, 3.18, 30.25], [3.5, 4.07, 29.22], [3.54, 5.92, 42.92], [5.02, 4.98, 40.68], [5.02, 6.8, 39.52], [3.54, 5.88, 38.38], [5.02, 4.95, 36.13], [3.53, 5.88, 33.84], [5.01, 6.82, 32.75], [5.0, 5.02, 31.49], [3.5, 5.93, 30.14], [5.02, 6.78, 29.03], [5.02, 8.66, 42.92], [0.57, 7.71, 40.68], [0.57, 9.53, 39.52], [5.02, 8.61, 38.38], [0.57, 7.69, 36.13], [5.02, 8.61, 33.84], [0.58, 9.52, 32.76], [0.56, 7.72, 31.43], [5.01, 8.58, 30.07], [0.53, 9.56, 28.81], [0.57, 11.39, 42.92], [2.05, 10.45, 40.68], [2.05, 12.27, 39.52], [0.57, 11.35, 38.38], [2.05, 10.42, 36.13], [0.57, 11.35, 33.84], [2.06, 12.27, 32.77], [2.06, 10.4, 31.46], [0.63, 11.35, 30.25], [2.21, 12.3, 29.3], [2.06, 8.66, 42.92], [3.54, 7.71, 40.68], [3.54, 9.53, 39.52], [2.05, 8.61, 38.38], [3.53, 7.69, 36.13], [2.05, 8.61, 33.84], [3.54, 9.52, 32.76], [3.52, 7.71, 31.43], [2.01, 8.61, 30.05], [3.54, 9.56, 29.04], [3.54, 11.39, 42.92], [5.02, 10.45, 40.68], [5.02, 12.27, 39.52], [3.54, 11.35, 38.38], [5.02, 10.42, 36.13], [3.53, 11.35, 33.84], [5.03, 12.26, 32.77], [5.07, 10.4, 31.45], [3.65, 11.3, 30.24], [5.14, 12.27, 29.12]], "relaxed_positions_A": [[5.86, 0.8, 7.48], [2.75, 2.47, 8.18], [1.71, 1.06, 7.63], [4.51, 1.73, 8.12], [2.25, 4.08, 7.84], [0.11, 7.28, 8.07], [3.15, 6.63, 8.46], [1.81, 7.74, 8.73], [4.75, 6.83, 9.29], [4.68, 1.7, 10.03], [2.81, 4.95, 9.3], [4.6, 5.16, 10.01], [3.07, 2.53, 10.13], [1.7, 8.21, 10.5], [4.73, 8.18, 10.54], [0.21, 2.6, 10.54], [1.56, 5.28, 10.68], [5.91, 4.37, 11.02], [1.73, 1.73, 11.08], [1.75, 6.82, 11.66], [4.73, 7.85, 12.31], [0.26, 6.89, 12.73], [3.23, 6.92, 12.74], [5.56, 4.1, 12.84], [1.62, 1.78, 12.91], [4.58, 1.23, 13.23], [5.93, 2.44, 13.52], [5.93, 5.53, 13.94], [2.97, 1.42, 14.1], [2.97, 6.54, 14.53], [1.62, 5.33, 14.82], [4.58, 5.88, 15.14], [2.6, 8.21, 15.21], [0.26, 2.81, 15.31], [3.23, 2.78, 15.32], [1.76, 3.77, 15.78], [4.73, 2.71, 16.39], [4.73, 5.83, 16.97], [2.97, 0.25, 16.99], [4.58, 1.1, 17.26], [3.23, 6.72, 17.56], [1.77, 4.1, 17.58], [4.73, 4.1, 17.58], [0.26, 6.72, 17.59], [1.62, 1.1, 17.9], [5.93, 0.25, 18.16], [1.76, 5.83, 18.19], [1.76, 2.71, 18.77], [4.73, 3.77, 19.38], [0.26, 2.78, 19.83], [3.23, 2.81, 19.85], [5.56, 0.0, 19.95], [1.62, 5.88, 20.02], [4.58, 5.33, 20.34], [5.93, 6.54, 20.63], [5.93, 1.42, 21.05], [2.97, 5.53, 21.21], [2.97, 2.44, 21.64], [1.62, 1.23, 21.93], [4.58, 1.78, 22.24], [2.6, 4.1, 22.32], [0.26, 6.92, 22.41], [3.23, 6.89, 22.43], [1.76, 7.86, 22.91], [4.74, 6.85, 23.51], [4.78, 1.79, 24.06], [2.98, 4.44, 24.1], [4.61, 5.27, 24.47], [3.26, 2.67, 24.59], [1.79, 16.38, 24.62], [4.76, 0.05, 24.65], [0.31, 2.72, 24.64], [1.67, 5.35, 25.05], [0.09, 4.45, 25.36], [1.79, 1.69, 25.06], [1.82, 6.91, 26.11], [4.76, 8.01, 26.55], [0.37, 7.19, 27.31], [3.28, 7.09, 27.27], [0.07, 4.2, 27.19], [1.96, 1.6, 26.89], [4.8, 1.4, 27.13], [0.4, 2.4, 27.44], [3.44, 2.77, 27.21], [5.86, 9.01, 7.48], [2.75, 10.67, 8.18], [1.71, 9.27, 7.63], [4.51, 9.94, 8.12], [2.25, 12.29, 7.84], [0.11, 15.49, 8.07], [3.15, 14.84, 8.46], [1.81, 15.95, 8.73], [4.75, 15.03, 9.29], [4.68, 9.91, 10.03], [2.81, 13.16, 9.3], [4.6, 13.37, 10.01], [3.07, 10.74, 10.13], [1.7, 0.0, 10.5], [4.73, 16.39, 10.54], [0.21, 10.81, 10.54], [1.56, 13.49, 10.68], [5.91, 12.58, 11.02], [1.73, 9.93, 11.08], [1.75, 15.02, 11.66], [4.73, 16.06, 12.31], [0.26, 15.09, 12.73], [3.23, 15.12, 12.74], [5.56, 12.31, 12.84], [1.62, 9.98, 12.91], [4.58, 9.43, 13.23], [5.93, 10.64, 13.52], [5.93, 13.73, 13.94], [2.97, 9.63, 14.1], [2.97, 14.75, 14.53], [1.62, 13.54, 14.82], [4.58, 14.09, 15.14], [2.6, 16.41, 15.21], [0.26, 11.02, 15.31], [3.23, 10.99, 15.32], [1.76, 11.97, 15.78], [4.73, 10.92, 16.39], [4.73, 14.04, 16.97], [2.97, 8.45, 16.99], [4.58, 9.31, 17.26], [3.23, 14.92, 17.56], [1.77, 12.31, 17.58], [4.73, 12.31, 17.58], [0.26, 14.92, 17.59], [1.62, 9.31, 17.9], [5.93, 8.45, 18.16], [1.76, 14.04, 18.19], [1.76, 10.92, 18.77], [4.73, 11.97, 19.38], [0.26, 10.99, 19.83], [3.23, 11.02, 19.85], [5.56, 8.21, 19.95], [1.62, 14.09, 20.02], [4.58, 13.54, 20.34], [5.93, 14.75, 20.63], [5.93, 9.63, 21.05], [2.97, 13.73, 21.21], [2.97, 10.64, 21.64], [1.62, 9.43, 21.93], [4.58, 9.98, 22.24], [2.6, 12.31, 22.32], [0.26, 15.12, 22.41], [3.23, 15.09, 22.43], [1.76, 16.05, 22.85], [4.72, 15.11, 23.45], [4.77, 9.97, 24.07], [2.95, 12.64, 24.09], [4.57, 13.48, 24.25], [3.3, 10.93, 24.92], [1.81, 8.2, 24.72], [4.77, 8.25, 24.71], [0.35, 10.91, 24.48], [1.62, 13.56, 24.96], [0.01, 12.66, 25.07], [1.68, 9.91, 25.31], [1.83, 15.12, 26.02], [4.79, 16.08, 26.46], [0.37, 15.29, 27.1], [3.31, 15.2, 27.1], [5.33, 12.38, 26.78], [1.6, 9.96, 27.12], [4.7, 9.63, 27.38], [1.09, 11.79, 27.35], [3.84, 11.27, 26.99], [5.05, 14.19, 42.96], [0.59, 13.25, 40.72], [0.59, 15.07, 39.57], [5.05, 14.15, 38.42], [0.59, 13.22, 36.17], [5.04, 14.15, 33.88], [0.59, 15.07, 32.8], [0.61, 13.24, 31.54], [5.06, 14.14, 30.15], [0.59, 15.09, 29.1], [0.6, 0.51, 42.96], [2.08, 15.98, 40.72], [2.08, 1.39, 39.57], [0.59, 0.47, 38.42], [2.08, 15.96, 36.17], [0.59, 0.47, 33.88], [2.07, 1.39, 32.82], [2.06, 15.97, 31.51], [0.57, 0.47, 30.21], [2.04, 1.44, 29.2], [2.08, 14.19, 42.96], [3.56, 13.25, 40.72], [3.56, 15.07, 39.57], [2.08, 14.15, 38.42], [3.56, 13.22, 36.17], [2.08, 14.15, 33.88], [3.56, 15.07, 32.8], [3.6, 13.25, 31.54], [2.09, 14.17, 30.19], [3.54, 15.08, 29.12], [3.56, 0.51, 42.96], [5.05, 15.98, 40.72], [5.04, 1.39, 39.57], [3.56, 0.47, 38.42], [5.04, 15.96, 36.17], [3.56, 0.47, 33.88], [5.04, 1.39, 32.81], [5.04, 15.97, 31.52], [3.51, 0.45, 30.24], [4.96, 1.43, 29.28], [5.05, 3.25, 42.96], [0.59, 2.3, 40.72], [0.59, 4.12, 39.57], [5.05, 3.21, 38.42], [0.59, 2.28, 36.17], [5.04, 3.2, 33.88], [0.59, 4.14, 32.81], [0.58, 2.32, 31.56], [5.02, 3.25, 30.29], [0.56, 4.17, 29.17], [0.6, 5.98, 42.96], [2.08, 5.04, 40.72], [2.08, 6.86, 39.57], [0.59, 5.94, 38.42], [2.08, 5.02, 36.17], [0.59, 5.94, 33.88], [2.07, 6.88, 32.79], [2.06, 5.07, 31.52], [0.58, 5.98, 30.19], [2.09, 6.89, 29.05], [2.08, 3.25, 42.96], [3.56, 2.3, 40.72], [3.56, 4.12, 39.57], [2.08, 3.21, 38.42], [3.56, 2.28, 36.17], [2.08, 3.2, 33.88], [3.56, 4.14, 32.82], [3.53, 2.31, 31.58], [2.06, 3.22, 30.27], [3.54, 4.13, 29.25], [3.56, 5.98, 42.96], [5.05, 5.04, 40.72], [5.04, 6.86, 39.57], [3.56, 5.94, 38.42], [5.04, 5.02, 36.17], [3.56, 5.94, 33.88], [5.04, 6.88, 32.79], [5.03, 5.07, 31.53], [3.54, 5.98, 30.19], [5.07, 6.83, 29.09], [5.05, 8.72, 42.96], [0.59, 7.78, 40.72], [0.59, 9.6, 39.57], [5.05, 8.68, 38.42], [0.59, 7.75, 36.17], [5.04, 8.68, 33.88], [0.6, 9.59, 32.8], [0.59, 7.78, 31.47], [5.04, 8.64, 30.13], [0.56, 9.64, 28.92], [0.6, 11.46, 42.96], [2.08, 10.51, 40.72], [2.08, 12.33, 39.57], [0.59, 11.41, 38.42], [2.08, 10.49, 36.17], [0.59, 11.41, 33.88], [2.09, 12.33, 32.81], [2.08, 10.48, 31.51], [0.64, 11.41, 30.29], [2.2, 12.33, 29.32], [2.08, 8.72, 42.96], [3.56, 7.78, 40.72], [3.56, 9.6, 39.57], [2.08, 8.68, 38.42], [3.56, 7.75, 36.17], [2.08, 8.68, 33.88], [3.57, 9.59, 32.8], [3.55, 7.78, 31.48], [2.06, 8.66, 30.09], [3.57, 9.64, 29.1], [3.56, 11.46, 42.96], [5.05, 10.51, 40.72], [5.04, 12.33, 39.57], [3.56, 11.41, 38.42], [5.04, 10.49, 36.17], [3.56, 11.41, 33.88], [5.05, 12.33, 32.81], [5.08, 10.47, 31.5], [3.65, 11.39, 30.3], [5.13, 12.32, 29.18]], "largest_force_eV_per_A": 0.065}, "notes_on_the_results": {"warnings": ["The slab of Ge₃N₄ carries a field, by which its levels are put 0.69 eV lower at the interface than in its middle. The values are less sure for that.", "Alone, the slab of Ge₃N₄ has states deep in its gap, as a face that isn't fully reconstructed does. Its bare levels, the dipole and the work may therefore be far from a real surface's, and so may the line-up where the crystals hardly bond.", "The joined cell has rearranged, moving an atom of Ge in Ge₃N₄ by 2.3 Å, and another search could end elsewhere."]}, "run_times": ["structure search with the learned potential PET-MAD and D3 (288 atoms): 895 s on 16 vCPUs (Intel Xeon).", "r²SCAN+rVV10 potentials and edges of a bulk crystal in our DFT code (28 atoms): 26 s on 16 vCPUs (AMD EPYC).", "HSE06 band edges of a bulk crystal in our DFT code (28 atoms): 16 s on 60 vCPUs (AMD EPYC).", "r²SCAN+rVV10 relaxation of a slab in our DFT code (288 atoms): 1,326 s on 60 vCPUs (AMD EPYC).", "r²SCAN+rVV10 single point of a slab in our DFT code (288 atoms): 421 s on 60 vCPUs (AMD EPYC).", "r²SCAN+rVV10 relaxation of a slab in our DFT code, 2 runs (120 to 168 atoms): 490 to 786 s each on 16 vCPUs (Intel Xeon).", "r²SCAN+rVV10 single point of a slab in our DFT code, 2 runs (120 to 168 atoms): 140 to 279 s each on 16 vCPUs (Intel Xeon)."]}